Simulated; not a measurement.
{"material": "amorphous La₅₁Si₄₁Mg₈ oxide", "family": "silicate, aluminate and oxynitride glasses", "design": {"Al": 0, "Mg": 8, "Sr": 0, "La": 51, "Y": 0, "Sc": 0, "Ta": 0, "Ti": 0, "nitrogen": 0}, "nominal_atomic_percent": {"La": 19.14, "Si": 15.38, "Mg": 3.0, "O": 62.48}, "method": "One small cell of this glass, which a learned potential quenched from the melt. r²SCAN in the DFT code relaxed the atoms without spin, in a cell whose volume the potential had set, and HSE06 was run on the result. A gap lies between a cell's highest filled and lowest empty levels at Γ, so tail and defect states count. The formation energy is from the elements' crystals and O₂ and N₂ molecules, with no correction. The quench is many orders of magnitude faster than any real melt's, and the glass has no hydrogen or pores, so a deposited film may be denser or lighter. This composition may crystallise or unmix when it is really melted.", "check_against_measurements": "None of these values has been checked against measurements.", "atoms_in_the_cell": {"La": 16, "Mg": 2, "O": 52, "Si": 13}, "shows_crystalline_order": false, "formation_energy_ev_per_atom": -3.383, "r2scan_gap_ev": 4.667, "hse06_gap_ev": 5.818, "relaxation": {"converged": true, "steps": 5, "energy_change_ev": -0.091, "largest_force_left_ev_per_angstrom": 0.048}, "structure_from_the_learned_potential": {"cubic_cell_side_angstrom": 10.681, "positions_angstrom": {"La": [[2.095, 2.631, 1.03], [4.591, 7.724, 9.946], [9.035, 6.519, 4.239], [3.92, 1.548, 4.591], [6.045, 4.432, 2.194], [10.122, 0.46, 7.02], [5.625, 0.908, 0.759], [1.27, 8.916, 4.382], [5.933, 0.397, 7.578], [1.862, 4.915, 4.382], [5.649, 8.272, 3.653], [9.332, 1.737, 0.069], [5.523, 5.232, 5.949], [7.65, 1.502, 3.981], [0.681, 7.241, 7.672], [0.29, 7.572, 0.88]], "Mg": [[8.292, 9.477, 9.703], [2.91, 4.947, 8.909]], "O": [[4.398, 9.347, 1.104], [2.792, 2.963, 9.311], [7.394, 0.531, 10.05], [0.907, 0.762, 0.244], [9.844, 8.723, 6.387], [8.077, 6.935, 7.448], [1.478, 8.848, 9.789], [2.261, 8.717, 6.507], [4.68, 6.594, 1.551], [10.112, 10.346, 9.191], [3.336, 0.861, 1.966], [2.613, 6.002, 10.665], [10.637, 3.612, 1.082], [7.647, 5.254, 9.56], [7.462, 8.21, 5.306], [5.711, 2.231, 2.773], [7.265, 3.659, 5.339], [6.692, 3.584, 7.869], [9.158, 0.597, 2.174], [3.134, 6.782, 7.933], [9.094, 9.049, 0.769], [1.429, 0.537, 5.233], [9.843, 1.532, 4.746], [4.369, 7.308, 5.606], [1.602, 2.586, 3.625], [3.452, 4.354, 2.003], [1.738, 9.261, 1.985], [8.269, 3.443, 2.114], [3.824, 1.653, 7.093], [7.208, 9.743, 2.657], [9.358, 5.934, 1.868], [5.855, 0.548, 5.253], [6.131, 3.349, 10.577], [5.019, 5.256, 8.97], [9.645, 7.104, 9.474], [4.693, 8.889, 7.794], [3.629, 9.624, 3.672], [8.08, 1.659, 6.86], [1.849, 0.516, 8.507], [0.575, 6.693, 5.228], [10.234, 4.448, 3.691], [3.976, 4.032, 5.012], [9.25, 4.175, 6.989], [0.798, 2.994, 6.109], [7.034, 7.822, 9.729], [2.06, 6.505, 2.542], [10.394, 2.464, 8.53], [7.861, 9.631, 7.664], [6.549, 6.023, 3.878], [9.712, 8.686, 3.207], [4.323, 0.823, 9.489], [1.02, 4.865, 7.937]], "Si": [[7.904, 3.254, 6.77], [3.165, 1.549, 8.572], [3.209, 9.91, 2.089], [6.304, 4.33, 9.315], [3.19, 5.901, 1.521], [8.801, 9.685, 2.228], [0.071, 3.635, 7.486], [3.653, 7.988, 6.915], [1.006, 10.394, 9.693], [0.702, 1.931, 4.786], [8.244, 8.42, 6.683], [8.101, 6.752, 9.118], [9.647, 4.336, 2.167]]}}, "structure_relaxed_by_dft": {"cubic_cell_side_angstrom": 10.681, "positions_angstrom": {"La": [[2.091, 2.63, 1.037], [4.547, 7.725, 9.933], [9.027, 6.503, 4.261], [3.935, 1.556, 4.576], [6.027, 4.447, 2.205], [10.127, 0.454, 7.031], [5.635, 0.888, 0.749], [1.278, 8.915, 4.363], [5.949, 0.4, 7.56], [1.884, 4.924, 4.363], [5.627, 8.268, 3.657], [9.33, 1.742, 0.07], [5.535, 5.263, 6.005], [7.654, 1.521, 3.973], [0.668, 7.226, 7.668], [0.267, 7.581, 0.896]], "Mg": [[8.305, 9.466, 9.695], [2.931, 4.914, 8.914]], "O": [[4.366, 9.363, 1.085], [2.804, 2.932, 9.317], [7.407, 0.525, 10.043], [0.919, 0.761, 0.245], [9.822, 8.689, 6.385], [8.026, 6.932, 7.456], [1.49, 8.847, 9.804], [2.23, 8.714, 6.525], [4.671, 6.592, 1.56], [10.123, 10.344, 9.189], [3.337, 0.875, 1.961], [2.63, 6.012, 10.657], [10.648, 3.627, 1.109], [7.638, 5.267, 9.592], [7.433, 8.237, 5.313], [5.707, 2.228, 2.796], [7.301, 3.706, 5.347], [6.733, 3.594, 7.872], [9.106, 0.586, 2.16], [3.132, 6.767, 7.92], [9.102, 9.048, 0.752], [1.436, 0.536, 5.238], [9.855, 1.547, 4.738], [4.311, 7.314, 5.568], [1.631, 2.599, 3.641], [3.427, 4.367, 2.012], [1.714, 9.292, 1.978], [8.27, 3.435, 2.149], [3.84, 1.652, 7.081], [7.2, 9.688, 2.633], [9.334, 5.926, 1.886], [5.853, 0.536, 5.249], [6.124, 3.344, 10.576], [5.03, 5.235, 8.937], [9.617, 7.127, 9.47], [4.689, 8.866, 7.763], [3.614, 9.629, 3.655], [8.098, 1.671, 6.835], [1.863, 0.498, 8.498], [0.583, 6.685, 5.23], [10.241, 4.462, 3.702], [4.022, 4.058, 5.014], [9.291, 4.176, 6.994], [0.834, 2.981, 6.128], [7.009, 7.83, 9.743], [2.056, 6.529, 2.53], [10.403, 2.453, 8.532], [7.861, 9.625, 7.683], [6.538, 6.039, 3.886], [9.722, 8.686, 3.189], [4.35, 0.802, 9.465], [1.043, 4.851, 7.958]], "Si": [[7.939, 3.271, 6.763], [3.184, 1.531, 8.559], [3.191, 9.928, 2.079], [6.315, 4.323, 9.316], [3.182, 5.907, 1.518], [8.786, 9.665, 2.209], [0.101, 3.624, 7.497], [3.628, 7.984, 6.899], [1.017, 10.393, 9.693], [0.719, 1.933, 4.792], [8.222, 8.416, 6.687], [8.073, 6.764, 9.135], [9.641, 4.334, 2.188]]}}, "run_times": ["a learned potential's quench at 7 K/ps in LAMMPS, 4 melts to a run, 4 runs (397 to 400 atoms): 2,312 to 2,720 s each on 4 vCPUs (Intel Xeon).", "a learned potential's quench of 6 small cells in LAMMPS (80 atoms): 213 s on 4 vCPUs (AMD EPYC).", "r²SCAN relaxation, 6 runs (77 to 83 atoms): 27 to 116 s each on 16 vCPUs (AMD EPYC).", "r²SCAN single point, 6 runs (77 to 83 atoms): 6 to 17 s each on 16 vCPUs (AMD EPYC).", "HSE06 single point, 6 runs (77 to 83 atoms): 14 to 26 s each on 16 vCPUs (AMD EPYC)."]}